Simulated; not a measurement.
{"formula": "Zr9Mo4Pd", "space_group": "P6_3/mmc", "property": "plasma frequency and Fermi velocity", "method": {"name": "r²SCAN", "program": "The DFT code and BoltzTraP2 26.3.1", "known_error": "In our tests on 28 metals, its plasma frequencies missed the measured ones by 13% in the median and were mostly too high, most of all in the magnets Fe and FeSn, at 1.7 and 2.6 times the measured."}, "notes": ["BoltzTraP2 interpolated the bands from 4048 irreducible k-points. The sums over the Fermi surface are at 300 K, without spin–orbit coupling. The plasma frequency is Drude's, unscreened. All electrons are taken to have one mean free path λ, which isn't calculated. Correlations that make electrons heavier are left out."], "structure": {"cell": {"a": 8.883, "c": 8.474}, "sites": [["Zr", "6h", 0.5434, 0.0868, 0.25], ["Zr", "12k", 0.1957, 0.3914, 0.0529], ["Mo", "2a", 0, 0, 0], ["Mo", "6h", 0.8906, 0.7812, 0.25], ["Pd", "2c", "1/3", "2/3", 0.25]], "relaxed_in": "r²SCAN", "starting_structure": "a guess, made by putting other elements into another crystal's structure, and relaxing or resizing it with learned potentials"}, "values": {"plasma_frequency_eV": 2.12, "rms_fermi_velocity_1e5_m_per_s": 1.83, "resistivity_times_mean_free_path_1e-16_ohm_m2": 21.8, "lowest_plasma_frequency_eV": 2.1, "highest_plasma_frequency_eV": 2.13, "resistivity_times_mean_free_path_along_best_axis_1e-16_ohm_m2": 21.0, "resistivity_times_mean_free_path_along_worst_axis_1e-16_ohm_m2": 23.6}, "ground_state": {"method": "r²SCAN", "program": "dft", "energy_above_hull_meV_per_atom": 15, "magnetic_order": "none"}, "notes_on_the_results": {"notes": ["The plasma frequency is 2.13 eV in the ab plane and 2.10 along c, with a root mean square of 2.12. On their own k-mesh, these sums have 1.06 states per eV and atom at the Fermi level.", "The resistivity times λ is 21.0 × 10⁻¹⁶ Ω m² in the ab plane and 23.6 along c, with a harmonic mean of 21.8."]}, "run_times": {"this_property": ["r²SCAN single point with band energies, 23 runs (28 atoms, 5×5×5 k-mesh): from 20 s (bands at 24 k-points) to 4.0 min (bands at 506 k-points) on 16 vCPUs, summing to 48 min.", "BoltzTraP2, band interpolation and Boltzmann transport, 6 runs (28 atoms, 16 bands): from 4 s (24 irreducible k-points) to 30 s (1,547 irreducible k-points) on 4 vCPUs (AMD EPYC), summing to 65 s.", "BoltzTraP2, band interpolation and Boltzmann transport (28 atoms, 16 bands, 4,048 irreducible k-points): 2.4 min on 32 vCPUs (AMD EPYC).", "Together these used 14 vCPU-hours."]}}